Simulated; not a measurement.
{"series": "The 180° wall on (010), with the tetragonal pattern kept and the polar layers in register, moving so that each oxygen stays within its own tetrahedron of cations, in HfO₂, with N in place of O, with a charge of −1, at (0.25, 0.75, 0.25) of the non-polar parent's cell", "what_changes": "the biaxial strain", "about": "These values are gathered from the members' own records, and the series may have further members that aren't given here. A pair of members is compared in the methods that have both. The methods disagree on it if two put it in opposite orders, each by more than any stated margin, and it's otherwise too close to tell if one is within that margin. Signs are counted likewise. A percentage is null where the mean size is within the margin. Agreement between methods doesn't show that they're right.", "quantities": [{"quantity": "the defect's binding energy to the wall, in eV", "methods_and_checks": ["Plane-wave PAW DFT at 0 K in the DFT code. The structures are r²SCAN+rVV10's, and the other methods are single points on those, scaled to their own lattices. No measured binding energy was found. In cells of 1.5 to 2.25 times the area, those of 54 cases in wurtzites changed on average by 7% of their mean size (one more took another form), three in PbTiO₃ by 27% and nine in HfO₂ by 23%."], "members": [{"member": "−2%", "note": "At 2 of its places the flat wall was no minimum, and all or part of it moved with no barrier. At its lowest place the wall is partway through a step. Holding it there costs more for a larger area, so the binding depends on the defects' spacing.", "r²SCAN": 0.304, "PBEsol": 0.392, "LDA": 0.508, "HSE06": 0.404}, {"member": "−1%", "note": "At 2 of its places the flat wall was no minimum, and all or part of it moved with no barrier. At its lowest place the wall is partway through a step. Holding it there costs more for a larger area, so the binding depends on the defects' spacing.", "r²SCAN": 0.209, "PBEsol": 0.293, "LDA": 0.399, "HSE06": 0.29}, {"member": "0%", "note": "At its lowest place the wall is partway through a step. Holding it there costs more for a larger area, so the binding depends on the defects' spacing.", "r²SCAN+rVV10": 0.143, "r²SCAN": 0.11, "LDA": 0.265, "HSE06": 0.171}, {"member": "+1%", "r²SCAN": 0.102, "PBEsol": 0.104, "LDA": 0.096, "HSE06": 0.132}]}, {"quantity": "the highest climb to pass the defect, in the harder direction, less the clean wall's barrier, in eV", "methods_and_checks": ["Plane-wave PAW DFT at 0 K in the DFT code. The structures are r²SCAN+rVV10's, and the other methods are single points on those, scaled to their own lattices. These barriers are for a periodic cell, and none has been checked against a measurement. In AlN eight defects' effects on one changed by 100% of their mean size, on average, in a cell of twice the area."], "members": [{"member": "−2%", "note": "At 2 of its places the flat wall was no minimum, and all or part of it moved with no barrier. At its lowest place the wall is partway through a step. Holding it there costs more for a larger area, so the binding depends on the defects' spacing. Switching carries the defect along, and a wall that leaves it behind wasn't calculated. The LDA's value may leave out a well halfway through the step.", "r²SCAN": 0.306, "PBEsol": 0.392, "LDA": 0.512, "HSE06": 0.405}, {"member": "−1%", "note": "At 2 of its places the flat wall was no minimum, and all or part of it moved with no barrier. At its lowest place the wall is partway through a step. Holding it there costs more for a larger area, so the binding depends on the defects' spacing. Switching carries the defect along, and a wall that leaves it behind wasn't calculated. The LDA's value may leave out a well halfway through the step.", "r²SCAN+rVV10": 0.255, "r²SCAN": 0.21, "PBEsol": 0.294, "LDA": 0.4, "HSE06": 0.292}, {"member": "0%", "note": "At its lowest place the wall is partway through a step. Holding it there costs more for a larger area, so the binding depends on the defects' spacing. Switching carries the defect along, and a wall that leaves it behind wasn't calculated. The LDA's value may leave out a well halfway through the step.", "r²SCAN+rVV10": 0.143, "r²SCAN": 0.111, "PBEsol": 0.182, "LDA": 0.265, "HSE06": 0.173}, {"member": "+1%", "note": "Switching carries the defect along, and a wall that leaves it behind wasn't calculated. The LDA's value may leave out a well halfway through the step.", "r²SCAN+rVV10": 0.085, "r²SCAN": 0.103, "PBEsol": 0.105, "LDA": 0.097, "HSE06": 0.132}]}]}